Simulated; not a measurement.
{"property": "local vibrational modes of a defect", "host": "wurtzite GaN", "formula": "GaN", "defect": "B on a site of Ga paired with Sc on a site of Ga", "symbol": "B_Ga–Sc_Ga", "charge": "0", "space_group_of_the_host": "P6_3mc", "series": ["Local modes of B on a site of Ga paired with another defect, in wurtzite GaN", "Local modes of B_Ga–Sc_Ga in wurtzite GaN, by charge", "Local modes of B_Ga–Sc_Ga(0) across hosts"], "method": "Every value is calculated by DFT, and not measured, in the plane-wave PAW program VASP 6.6.1, and is in the meta-GGA r²SCAN unless it's under another method's name. The cell has 72 sites, on the lattice of r²SCAN in our DFT code, with one mean-value k-point, a cutoff of 500 eV and the PAW files B_GW, Ga_d_GW, N_GW_new and Sc_sv_GW. Each run began with a rough one in PBEsol. The form and spin that it starts from were the lowest at this charge in HSE06, in a search of many sites, shapes and spins in our DFT code, on an earlier build, in which this charge is stable for some Fermi levels. That leaves out states whose carrier spreads into the host's bands. Such a search misses a lower form in about 4% of cases. r²SCAN relaxed that start, and moved the light atom (B#1) by ±0.02 Å along three axes. The other force constants began as the perfect supercell's in r²SCAN, with guessed springs for new bonds. Those that a local mode needs were then calculated, by further moves along it, until at least 95% of it lay along calculated moves. That analysis is by our own code. To compare methods, the screened hybrid HSE06 and the GGAs PBEsol and RPBE were each set to relax the defect in that cell, and to move it there along the highest of those modes, up to three (only the highest of a degenerate set), allowing for a small change in their shape. All keep that one lattice. Each method's own would change its values. There is no dispersion term, spin–orbit coupling, temperature or zero-point expansion of the lattice.", "lab_check": "For modes of heavier atoms, r²SCAN passed a check against 45 measured lines in semiconductors, with none in an oxide. It found no mode for one. Its harmonic values of the rest were 2.0% off on average and 9% at worst, and its changes between defects in one host were 8% off, with the right sign in 269 of the 270 that were over 3%. HSE06 was about 2% off, and PBEsol and RPBE 3 to 4% too low. Over both H and heavier atoms, 45 isotope shifts were 4.6% off. Most of the measured lines were read in abstracts, reviews and tables, and no mode in a gap of the host's bands was among them.", "known_error": "In 95 defects in oxides, nitrides and other crystals with wide gaps, a cell of about twice this size changed local modes by 0.5% on average and 2.6% at most, but for one that relaxed otherwise. A 2×2×2 k-mesh changed those of about 120 defects by 0.2% on average and 3% at most. Harder PAW files at 950 eV changed 115 defects' modes by 0.5% on average and 7% at most. Moving every atom changed three defects' by at most 0.2%. A mode near a band's edge can count as local in one cell and not in another, and one can be missed if it's weakly localised, above all in a gap, or if it lies mostly on a displaced neighbour. Under 1,000 cm⁻¹ HSE06's values, which come from its forces, are now and then rough. ", "definitions": "A local mode here lies outside the perfect crystal's phonon bands (over 1% above their top, or in a gap and 2.5% clear of them), and has at least 30% of its kinetic energy on the light atoms and their neighbours. The defect's other atoms may have modes of their own, which are given apart, and only where they were calculated and lie over 2% above the bands. The point group is that of the atoms within about 3 Å of the defect, to 0.05 Å. Modes that it makes degenerate are given as one, at their mean, since the cell's shape and its k-points can split them, and can lower the point group too. Wavenumbers are harmonic unless they're called anharmonic, and are for each element's commonest isotope. Whether a mode shows in infrared absorption or Raman scattering isn't calculated. A light atom's force constants and own wavenumbers are with every other atom held, along its three principal axes, and aren't lines of a spectrum. Its quartiles are those of the wavenumbers among which its kinetic energy along that axis is shared once all atoms move. Inside the host's bands these are rough, since they rest mostly on the perfect crystal's force constants, and are no sharp lines. A small v is a vacancy.", "notes": ["PBEsol has no value for a mode that may mix strongly with others in that method, or that it found unstable.", "RPBE has no value for a mode that may mix strongly with others in that method, or that it found unstable."], "structure_in_r²SCAN": {"shape": "One B lies on a 4-fold site of Ga, with 4 N at 1.61 to 1.75 Å. One Sc lies on a 4-fold site of Ga, with 4 N at 2.05 to 2.10 Å. Those two atoms are 3.08 Å apart.", "point_group": "Cs", "atoms_Å": {"B#1": "0.000 0.000 0.000", "N#2": "-0.003 0.051 1.609", "N#3": "1.361 0.719 -0.577", "N#4": "-1.364 0.720 -0.578", "N#5": "0.000 -1.667 -0.530", "Sc#6": "0.002 -1.869 2.453"}, "largest_force_left_eV/Å": 0.007}, "electrons_in_r²SCAN": {"net_spin_μB": 0, "least_gap_within_one_spin_at_the_k_point_eV": 3.6, "energies_of_other_net_spins_above_it_unrelaxed_eV": {"2 μB": 3.55}}, "top_of_the_host's_phonon_bands_in_r²SCAN": "742 cm⁻¹, from the force constants of a perfect cell of 156 sites. Those lack the long-range field of the longest longitudinal optical waves, which may lie higher, or in a gap. Without that field a gap among the optical bands can also close, and a mode in it then isn't listed.", "local_modes": [{"r²SCAN_wavenumber_cm⁻¹": 789, "degeneracy": 1, "lies": "6% above the host's phonon bands", "shares_of_its_kinetic_energy": {"B#1": 0.5, "N#4": 0.09, "N#3": 0.09, "N#5": 0.06, "N#2": 0.04}, "moves_for_a_longest_of_1": {"B#1": "0.04 0.19 -0.98", "N#2": "-0.02 0.01 0.26", "N#3": "0.13 0.00 0.35", "N#4": "-0.15 -0.01 0.35", "N#5": "-0.01 -0.16 0.26"}, "changes_of_bonds_with_those_moves": {"B#1–N#2": 1.23, "B#1–N#3": -0.48, "B#1–N#4": -0.4}, "direction_of_B#1's_move": "11° from the c axis", "isotopes_in_r²SCAN": [{"change": "¹⁰B in place of ¹¹B at B#1", "wavenumber_cm⁻¹": 809, "shift_cm⁻¹": 20.4}], "by_method_cm⁻¹": {"r²SCAN": 789, "HSE06": 806, "PBEsol": 781, "RPBE": 791}, "methods'_range_as_%_of_their_mean": 3.1}, {"r²SCAN_wavenumber_cm⁻¹": 772, "degeneracy": 1, "lies": "4% above the host's phonon bands, but so near them that the longest longitudinal optical waves, which the cell lacks, may reach it", "shares_of_its_kinetic_energy": {"B#1": 0.42, "N#2": 0.16, "N#5": 0.08, "N#3": 0.04, "N#4": 0.04}, "moves_for_a_longest_of_1": {"B#1": "-1.00 -0.01 -0.04", "N#2": "0.54 0.01 0.01", "N#3": "0.22 -0.09 0.14", "N#4": "0.20 0.12 -0.11", "N#5": "0.38 -0.01 0.01"}, "changes_of_bonds_with_those_moves": {"B#1–N#3": 0.91, "B#1–N#4": -0.91}, "direction_of_B#1's_move": "88° from the c axis", "isotopes_in_r²SCAN": [{"change": "¹⁰B in place of ¹¹B at B#1", "wavenumber_cm⁻¹": 789, "shift_cm⁻¹": 17.1}, {"change": "¹⁵N in place of ¹⁴N at N#2", "wavenumber_cm⁻¹": 768, "shift_cm⁻¹": -3.5}], "by_method_cm⁻¹": {"r²SCAN": 772, "HSE06": 788, "PBEsol": 761, "RPBE": 771}, "methods'_range_as_%_of_their_mean": 3.5}, {"r²SCAN_wavenumber_cm⁻¹": 463, "degeneracy": 1, "lies": "in the gap between the host's phonon bands, from 342 to 538 cm⁻¹", "motion": "It's mostly a motion of other atoms, with under a tenth of its kinetic energy on B#1.", "shares_of_its_kinetic_energy": {"N#5": 0.41, "N#4": 0.15, "N#3": 0.15, "B#1": 0.07, "Sc#6": 0.03, "N#2": 0.02}, "moves_for_a_longest_of_1": {"B#1": "0.01 -0.37 0.30", "N#2": "0.01 -0.15 0.19", "N#3": "-0.11 -0.56 0.18", "N#4": "0.16 -0.55 0.19", "N#5": "-0.01 -0.99 0.16", "Sc#6": "0.00 0.14 -0.07"}, "changes_of_bonds_with_those_moves": {"B#1–N#2": -0.11, "B#1–N#3": -0.14, "B#1–N#4": -0.16, "B#1–N#5": 0.63}, "isotopes_in_r²SCAN": [{"change": "¹⁰B in place of ¹¹B at B#1", "wavenumber_cm⁻¹": 465, "shift_cm⁻¹": 2.0}, {"change": "¹⁵N in place of ¹⁴N at N#5", "wavenumber_cm⁻¹": 457, "shift_cm⁻¹": -5.7}], "by_method_cm⁻¹": {"r²SCAN": 463, "HSE06": 465}, "methods'_range_as_%_of_their_mean": 0.3}, {"r²SCAN_wavenumber_cm⁻¹": 453, "degeneracy": 1, "lies": "in the gap between the host's phonon bands, from 342 to 538 cm⁻¹", "shares_of_its_kinetic_energy": {"B#1": 0.22, "N#3": 0.18, "N#4": 0.17, "N#5": 0.13, "N#2": 0.11}, "moves_for_a_longest_of_1": {"B#1": "-1.00 -0.04 0.05", "N#2": "-0.62 0.01 0.06", "N#3": "-0.80 -0.08 0.07", "N#4": "-0.78 0.06 -0.01", "N#5": "-0.67 0.02 0.09"}, "changes_of_bonds_with_those_moves": {"B#1–N#3": 0.14, "B#1–N#4": -0.11}, "direction_of_B#1's_move": "87° from the c axis", "isotopes_in_r²SCAN": [{"change": "¹⁰B in place of ¹¹B at B#1", "wavenumber_cm⁻¹": 457, "shift_cm⁻¹": 4.3}]}, {"r²SCAN_wavenumber_cm⁻¹": 447, "degeneracy": 1, "lies": "in the gap between the host's phonon bands, from 342 to 538 cm⁻¹", "shares_of_its_kinetic_energy": {"N#5": 0.42, "N#2": 0.18, "B#1": 0.11, "N#3": 0.05, "N#4": 0.04}, "moves_for_a_longest_of_1": {"B#1": "-0.06 0.30 -0.48", "N#2": "-0.05 -0.22 -0.62", "N#3": "-0.09 -0.01 -0.32", "N#4": "-0.01 0.00 -0.31", "N#5": "-0.04 -0.59 -0.81", "Sc#6": "0.00 -0.10 0.02"}, "changes_of_bonds_with_those_moves": {"B#1–N#2": -0.16, "B#1–N#3": -0.21, "B#1–N#4": -0.24, "B#1–N#5": 0.95}, "isotopes_in_r²SCAN": [{"change": "¹⁰B in place of ¹¹B at B#1", "wavenumber_cm⁻¹": 449, "shift_cm⁻¹": 1.9}, {"change": "¹⁵N in place of ¹⁴N at N#5", "wavenumber_cm⁻¹": 438, "shift_cm⁻¹": -8.9}]}, {"r²SCAN_wavenumber_cm⁻¹": 443, "degeneracy": 1, "lies": "in the gap between the host's phonon bands, from 342 to 538 cm⁻¹", "motion": "It mainly stretches N#5–B#1.", "shares_of_its_kinetic_energy": {"B#1": 0.52, "N#5": 0.1, "N#2": 0.07, "N#4": 0.06, "N#3": 0.06, "Sc#6": 0.02}, "moves_for_a_longest_of_1": {"B#1": "0.00 0.90 0.43", "N#2": "0.00 0.29 0.12", "N#3": "-0.11 0.21 0.18", "N#4": "0.11 0.22 0.18", "N#5": "0.00 -0.39 0.01", "Sc#6": "0.00 -0.08 0.06"}, "changes_of_bonds_with_those_moves": {"B#1–N#2": -0.32, "B#1–N#3": -0.31, "B#1–N#4": -0.31, "B#1–N#5": 1.36}, "direction_of_B#1's_move": "65° from the c axis", "isotopes_in_r²SCAN": [{"change": "¹⁰B in place of ¹¹B at B#1", "wavenumber_cm⁻¹": 453, "shift_cm⁻¹": 10.4}]}], "light_atoms_in_r²SCAN": [{"atom": "B#1", "neighbours_Å": {"N#2": 1.61, "N#3": 1.643, "N#4": 1.647, "N#5": 1.749}, "principal_axes": [{"axis": "-0.03 -0.27 0.96", "force_constant_eV/Å²": 18.6, "own_wavenumber_cm⁻¹": 678, "quartiles_cm⁻¹": [580, 740, 790]}, {"axis": "-1.00 0.00 -0.03", "force_constant_eV/Å²": 16.9, "own_wavenumber_cm⁻¹": 646, "quartiles_cm⁻¹": [450, 650, 770]}, {"axis": "-0.01 0.96 0.27", "force_constant_eV/Å²": 12.0, "own_wavenumber_cm⁻¹": 544, "quartiles_cm⁻¹": [440, 440, 650]}]}], "bonds_by_method_Å": {"mean from B#1 to N#2, N#3 and N#4": {"r²SCAN": 1.633, "HSE06": 1.635, "PBEsol": 1.633, "RPBE": 1.628}}, "host_crystal": {"primitive_cell_Å": ["3.1839 0.0000 0.0000", "-1.5920 2.7574 0.0000", "0.0000 0.0000 5.1846"], "supercell_matrices": {"72 sites": [[-2, 1, 1], [2, -1, 1], [3, 3, 1]]}}, "run_times": ["r²SCAN relaxation, force constants and local modes, in VASP, in the small cell (72 atoms): 8,212 s on 16 vCPUs (AMD EPYC).", "HSE06 relaxation and displacements, in VASP, in the small cell (72 atoms): 4,256 s on 32 vCPUs (AMD EPYC).", "PBEsol relaxation and displacements, in VASP, in the small cell (72 atoms): 424 s on 16 vCPUs (AMD EPYC).", "RPBE relaxation and displacements, in VASP, in the small cell (72 atoms): 508 s on 16 vCPUs (Intel Xeon).", "r²SCAN single point at another spin, in VASP, in the small cell (72 atoms): 308 s on 16 vCPUs (AMD EPYC)."]}